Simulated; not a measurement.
{"material": "Pnma YAlO₃(110) on P2₁2₁2₁ GeF₂(101)", "family": "junctions of semiconductors and insulators", "design": {"substrate": "GeF2", "film": "YAlO3", "fit": 1}, "method": "One abrupt interface between two stoichiometric slabs in vacuum, at 0 K, with the film strained to the substrate. Indices are on the axes of each space group's standard setting. Each crystal was relaxed beforehand in r²SCAN+rVV10 in VASP. The learned potential PET-MAD ranked its faces and endings, and with D3 chose the arrangement, and but for magnetic metals and some other magnets set the film's thinning and inner displacements and each slab's far face, which DFT holds as they are. r²SCAN+rVV10 in our DFT code (PAW, 480 eV, dipole correction) relaxed up to 6 Å on each side of the interface, and the same atoms of each slab alone, for up to three pairs of endings. The values are those of the pair with the highest work of separation less the cost of its two cuts, which is the potential's less what the bare slabs gain in DFT. Band edges are those of the unstrained bulk crystals in HSE06, plus any spin–orbit shift from r²SCAN in VASP, lined up by the atoms' potentials in each slab's middle, and followed to the interface along any field there.", "check_against_measurements": {"summary": "The valence offsets were compared with published measurements on 103 pairs, whatever face was measured, and the conduction offsets on 40, many of them derived from measured gaps. They were 0.91 and 0.93 eV off (root mean square). Half of the valence offsets were within 0.38 eV, but 19 missed by over 1 eV, and the worst by 3.9 eV. Sorted afterwards, those with a face that is said to be made neutral by a partly filled plane, or with a warning of a field, did no better than predicting no change, and those with a gap of over 6 eV were about 1.2 eV off. The work and the dipole are unchecked. About a fifth of the library was added after this comparison: most of its magnets, ordered alloys and semimetals, every crystal of over 24 atoms, and those with Pr, Nd or a noble gas.", "properties": {"valence offset": {"bar": "missed, with a mean error in a change of 0.92 eV, against a bar of 0.35 and 1.76 for predicting no change", "least_change_taken_as_resolved": "0.95 eV"}, "conduction offset": {"bar": "missed, with a mean error in a change of 0.70 eV, against a bar of 0.35 and 1.42 for predicting no change", "least_change_taken_as_resolved": "0.95 eV"}}}, "warnings": ["Nothing tests how far the two crystals would react in time, or whether this interface could be grown. Other faces, endings or oxygen contents can give very different values."], "caution": "Some of these results are doubtful; see the notes after them.", "substrate": {"formula": "GeF2", "space_group": "P2_12_12_1", "lattice_lengths_A": [4.41, 5.09, 7.952], "face": "(101)", "cells_in_the_ending": 1, "outer_planes_before_relaxing": "GeF, F at 0.5 Å, GeF at 1.0 Å, F₂ at 1.5 Å", "on_the_relaxed_bare_face": "each element's outermost atom lies at a depth of 0.0 Å for Ge and 0.3 Å for F", "hse06_gap_eV": 5.14, "r2scan_rvv10_gap_without_spin_orbit_coupling_eV": 4.42, "spin_orbit_coupling_included": true, "bare_ionisation_energy_eV": 7.22, "bare_electron_affinity_eV": 2.08}, "film": {"formula": "YAlO3", "space_group": "Pnma", "lattice_lengths_A": [5.308, 7.359, 5.168], "face": "(110)", "cells_in_the_ending": 1, "outer_planes_before_relaxing": "YO, O₂ at 0.5 Å, Al₂ at 1.3 Å, YO₂ at 2.1 Å (the cut goes through a plane of Y₂O₄, and leaves it partly filled, with YO₂)", "on_the_relaxed_bare_face": "each element's outermost atom lies at a depth of 0.0 Å for O, 0.1 Å for Y and 1.4 Å for Al", "note": "The lattice lengths are the unstrained crystal's, and the bare levels the strained film's.", "hse06_gap_eV": 7.36, "r2scan_rvv10_gap_without_spin_orbit_coupling_eV": 6.24, "spin_orbit_coupling_included": true, "bare_ionisation_energy_eV": 7.2, "bare_electron_affinity_eV": -0.15}, "fit": "1 cell of YAlO₃(110) on 1 of GeF₂(101), with [001] along [010], in 46.3 Å² and 150 atoms; the film is strained by +0.2% and −1.5% in the plane and +0.6% along its normal", "values": {"valence_offset_eV": -0.94, "conduction_offset_eV": 1.27, "work_of_separation_J_per_m2": 1.74, "shortest_distance_across_A": 1.8, "interface_dipole_eV": -0.96, "alignment": "straddling (type I), with the lower conduction edge in GeF₂ and the higher valence edge in GeF₂"}, "standard_errors": {}, "definitions": {"valence_offset_eV": "The film's valence edge less the substrate's.", "conduction_offset_eV": "The film's conduction edge less the substrate's.", "work_of_separation_J_per_m2": "The energy to part the interface into two relaxed slabs, with the film still strained.", "shortest_distance_across_A": "The shortest distance between an atom of the substrate and one of the film.", "interface_dipole_eV": "How far joining raises the film's levels against the substrate's, from where a common vacuum level puts them."}, "search": ["the learned potential PET-MAD, with D3's dispersion, relaxed 64 placings of 2 pairs of endings, and has a work of separation of 1.54 J/m² for this one", "GeF₂ ends, before relaxing and in one cell of its face, in GeF, F at 0.5 Å, GeF at 1.0 Å, F₂ at 1.5 Å", "YAlO₃ ends, before relaxing and in one cell of its face, in YO, O₂ at 0.5 Å, Al₂ at 1.3 Å, YO₂ at 2.1 Å (the cut goes through a plane of Y₂O₄, and leaves it partly filled, with YO₂)"], "other_endings": ["in the same DFT with YAlO₃ ending in O₂, YO at 0.4 Å, Al₂ at 1.2 Å, YO₂ at 2.0 Å (the cut goes through a plane of YO₅, and leaves it partly filled, with O₂), which ranks 0.69 J/m² behind: valence offset −1.41 eV, conduction offset +0.81 eV, dipole −0.85 eV and work of separation 1.00 J/m², with a bare ionisation energy of 7.78 eV for YAlO₃ and Al–F nearest across (its joined cell's furthest atom, of F, moved 2.64 Å; less sure, for a rearranged joined cell and the start of a reaction or of mixing)"], "bonding": "shortest distance across 1.80 Å (Al–F, the film's atom first); contacts within 1.17 times their covalent radii and 0.7 Å of both atoms' shortest: Al–F 2.2 per nm² at 1.80 Å, O–Ge 4.3 per nm² at 1.84–1.90 Å, Y–F 8.6 per nm² at 2.32–2.43 Å", "structure": {"cell_A": [[5.09, 0.0, 0.0], [0.0, 9.093, 0.0], [0.0, 0.0, 53.76]], "symbols": "Ge F F Ge F F F F Ge F F Ge Ge F F Ge F F F F Ge F F Ge Ge F F Ge F F F F Ge F F Ge Ge F F Ge F F F F Ge F F Ge Ge F F Ge F F F F Ge F F Ge Y O O O Al Al O Y O O O O Y O Al Al O Y O O O O Y O Al Al O Y O O O O Y O Al Al O Y O O O O Y O Al Al O Y O O O O Y O Al Al O Y O O O O Y O Al Al O Y O O O O Y O Al Al O Y O O O O Y O Al Al O O O Y", "substrate_atoms": 60, "positions_from_the_learned_potential_A": [[0.01, 3.52, 7.08], [4.62, 0.71, 7.34], [0.48, 5.23, 7.49], [2.62, 6.54, 7.96], [1.38, 7.96, 7.99], [1.41, 2.87, 8.18], [3.95, 3.51, 8.68], [3.94, 7.74, 8.9], [0.08, 0.15, 8.93], [2.95, 1.25, 9.64], [2.13, 6.02, 9.64], [2.57, 2.97, 9.96], [0.0, 5.76, 11.07], [4.62, 2.81, 11.31], [0.43, 7.47, 11.55], [2.53, 8.63, 12.03], [1.37, 1.02, 12.11], [1.2, 5.09, 12.39], [3.74, 5.88, 12.67], [3.9, 0.85, 12.94], [5.05, 2.35, 13.03], [3.02, 3.44, 13.46], [2.07, 8.16, 13.77], [2.58, 5.17, 13.99], [0.04, 7.94, 14.92], [4.62, 4.95, 15.14], [0.47, 0.58, 15.45], [2.51, 1.67, 15.88], [1.35, 3.17, 15.98], [1.2, 7.23, 16.25], [3.74, 8.02, 16.52], [3.9, 2.99, 16.79], [5.05, 4.49, 16.89], [3.02, 5.58, 17.32], [2.07, 1.2, 17.63], [2.58, 7.3, 17.85], [0.04, 0.99, 18.78], [4.62, 7.09, 19.0], [0.47, 2.71, 19.31], [2.51, 3.8, 19.74], [1.35, 5.31, 19.84], [1.2, 0.28, 20.1], [3.75, 1.03, 20.53], [3.89, 5.19, 20.69], [5.09, 6.59, 20.74], [2.96, 7.77, 21.33], [2.05, 3.32, 21.4], [2.46, 0.38, 21.7], [4.82, 2.91, 23.3], [4.45, 1.29, 24.28], [0.36, 5.45, 23.36], [2.1, 5.53, 23.92], [2.03, 7.35, 24.33], [1.35, 2.93, 24.08], [4.12, 3.75, 24.99], [4.77, 7.89, 24.89], [1.02, 0.14, 25.21], [5.02, 2.18, 26.95], [1.32, 5.19, 25.87], [3.22, 3.04, 26.51], [4.98, 7.22, 46.54], [4.67, 5.1, 46.68], [2.14, 7.18, 46.36], [0.66, 0.21, 46.09], [2.19, 8.72, 45.31], [4.86, 4.2, 45.24], [3.87, 7.8, 44.69], [2.46, 5.91, 44.52], [2.77, 1.14, 44.5], [0.76, 3.02, 44.4], [3.36, 3.88, 44.35], [0.27, 5.64, 44.21], [4.94, 0.94, 44.18], [1.32, 8.02, 43.86], [4.9, 7.19, 43.18], [2.33, 2.62, 43.41], [3.39, 6.29, 42.53], [4.81, 4.27, 42.36], [4.46, 8.75, 42.26], [1.28, 1.48, 42.22], [3.81, 2.26, 42.2], [1.91, 4.08, 42.11], [2.27, 8.56, 41.91], [0.83, 6.54, 41.75], [2.33, 5.64, 41.1], [4.87, 1.1, 41.13], [3.83, 4.74, 40.4], [2.4, 2.76, 40.25], [2.75, 7.21, 40.11], [0.82, 9.01, 40.01], [3.37, 0.72, 40.02], [0.2, 2.53, 39.93], [4.95, 6.97, 39.78], [1.29, 4.99, 39.64], [4.87, 4.09, 38.94], [2.33, 8.63, 38.93], [3.37, 3.18, 38.23], [4.8, 1.21, 38.09], [4.45, 5.65, 37.95], [1.29, 7.46, 37.85], [3.83, 8.26, 37.86], [1.91, 0.97, 37.76], [2.26, 5.41, 37.61], [0.82, 3.44, 37.47], [2.33, 2.53, 36.77], [4.87, 7.08, 36.77], [3.83, 1.63, 36.07], [2.4, 8.74, 35.93], [2.75, 4.1, 35.78], [0.82, 5.9, 35.68], [3.37, 6.7, 35.69], [0.2, 8.51, 35.6], [4.95, 3.86, 35.45], [1.29, 1.88, 35.31], [4.87, 0.98, 34.61], [2.33, 5.52, 34.6], [3.37, 0.07, 33.9], [4.8, 7.19, 33.76], [4.45, 2.54, 33.62], [1.29, 4.34, 33.52], [3.83, 5.15, 33.53], [1.91, 6.95, 33.43], [2.26, 2.3, 33.29], [0.82, 0.33, 33.14], [2.33, 8.52, 32.43], [4.87, 3.96, 32.43], [3.84, 7.62, 31.76], [2.39, 5.61, 31.64], [2.75, 1.0, 31.47], [0.83, 2.81, 31.34], [3.37, 3.59, 31.35], [0.21, 5.41, 31.27], [4.93, 0.77, 31.16], [1.28, 7.84, 30.95], [4.84, 6.97, 30.29], [2.34, 2.42, 30.18], [3.35, 6.06, 29.67], [4.82, 4.07, 29.46], [4.38, 8.56, 29.28], [1.32, 1.18, 29.26], [3.91, 2.02, 29.23], [1.87, 3.88, 29.07], [2.2, 8.23, 28.91], [0.76, 6.26, 28.72], [2.39, 5.43, 28.24], [4.99, 0.92, 28.25], [3.81, 4.54, 27.41], [2.8, 6.93, 27.25], [0.58, 8.8, 27.07], [4.84, 6.62, 26.69]], "relaxed_positions_A": [[0.01, 3.52, 7.08], [4.62, 0.71, 7.34], [0.48, 5.23, 7.49], [2.62, 6.54, 7.96], [1.38, 7.96, 7.99], [1.41, 2.87, 8.18], [3.95, 3.51, 8.68], [3.94, 7.74, 8.9], [0.08, 0.15, 8.93], [2.95, 1.25, 9.64], [2.13, 6.02, 9.64], [2.57, 2.97, 9.96], [0.0, 5.76, 11.07], [4.62, 2.81, 11.31], [0.43, 7.47, 11.55], [2.53, 8.63, 12.03], [1.37, 1.02, 12.11], [1.2, 5.09, 12.39], [3.74, 5.88, 12.67], [3.9, 0.85, 12.94], [5.05, 2.35, 13.03], [3.02, 3.44, 13.46], [2.07, 8.16, 13.77], [2.58, 5.17, 13.99], [0.04, 7.94, 14.92], [4.62, 4.95, 15.14], [0.47, 0.58, 15.45], [2.51, 1.67, 15.88], [1.35, 3.17, 15.98], [1.2, 7.23, 16.25], [3.74, 8.02, 16.52], [3.9, 2.99, 16.79], [5.05, 4.49, 16.89], [3.02, 5.58, 17.32], [2.07, 1.2, 17.63], [2.58, 7.3, 17.85], [0.04, 0.99, 18.78], [4.62, 7.09, 19.0], [0.47, 2.71, 19.31], [2.51, 3.8, 19.74], [1.35, 5.31, 19.84], [1.2, 0.28, 20.1], [3.71, 1.12, 20.34], [3.85, 5.19, 20.67], [5.05, 6.6, 20.74], [3.11, 7.83, 21.2], [2.09, 3.32, 21.43], [2.55, 0.42, 21.66], [4.76, 2.98, 22.87], [4.82, 1.17, 22.88], [0.25, 5.39, 24.29], [2.06, 4.88, 24.07], [1.98, 7.2, 24.7], [1.25, 3.08, 24.01], [3.87, 3.03, 24.56], [4.85, 8.32, 24.94], [1.53, -0.04, 25.01], [5.43, 1.81, 26.53], [1.92, 4.73, 26.07], [3.57, 2.65, 26.69], [5.56, 7.04, 46.23], [5.25, 4.92, 46.37], [2.72, 7.0, 46.06], [1.24, 0.03, 45.79], [2.78, 8.54, 45.0], [5.44, 4.02, 44.94], [4.45, 7.62, 44.39], [3.04, 5.74, 44.21], [3.35, 0.96, 44.19], [1.34, 2.84, 44.09], [3.94, 3.7, 44.05], [0.85, 5.46, 43.9], [5.52, 0.76, 43.88], [1.9, 7.84, 43.55], [5.48, 7.01, 42.87], [2.91, 2.44, 43.11], [3.97, 6.11, 42.23], [5.39, 4.09, 42.05], [5.04, 8.57, 41.95], [1.86, 1.3, 41.92], [4.39, 2.08, 41.9], [2.49, 3.9, 41.81], [2.85, 8.38, 41.6], [1.41, 6.36, 41.45], [2.91, 5.46, 40.8], [5.45, 0.93, 40.83], [4.41, 4.56, 40.09], [2.98, 2.59, 39.95], [3.33, 7.03, 39.81], [1.4, 8.83, 39.71], [3.95, 0.54, 39.72], [0.78, 2.35, 39.62], [5.53, 6.79, 39.48], [1.87, 4.82, 39.33], [5.45, 3.91, 38.63], [2.91, 8.46, 38.63], [3.95, 3.01, 37.93], [5.38, 1.03, 37.79], [5.03, 5.48, 37.64], [1.87, 7.28, 37.55], [4.41, 8.08, 37.55], [2.49, 0.79, 37.46], [2.84, 5.24, 37.31], [1.4, 3.26, 37.17], [2.91, 2.35, 36.47], [5.45, 6.9, 36.47], [4.41, 1.45, 35.77], [2.98, 8.57, 35.62], [3.33, 3.92, 35.48], [1.4, 5.72, 35.38], [3.95, 6.52, 35.39], [0.78, 8.33, 35.29], [5.53, 3.68, 35.15], [1.87, 1.7, 35.0], [5.45, 0.8, 34.3], [2.91, 5.34, 34.3], [3.95, -0.11, 33.6], [5.38, 7.01, 33.46], [5.03, 2.36, 33.31], [1.87, 4.17, 33.22], [4.41, 4.97, 33.22], [2.49, 6.77, 33.13], [2.84, 2.12, 32.98], [1.4, 0.15, 32.84], [2.91, 8.34, 32.12], [5.45, 3.79, 32.13], [4.41, 7.44, 31.44], [2.97, 5.44, 31.34], [3.33, 0.82, 31.16], [1.41, 2.63, 31.04], [3.95, 3.4, 31.04], [0.78, 5.23, 30.97], [5.52, 0.58, 30.86], [1.84, 7.66, 30.65], [5.42, 6.78, 29.97], [2.91, 2.23, 29.9], [3.91, 5.85, 29.36], [5.39, 3.92, 29.16], [4.96, 8.38, 28.97], [1.89, 1.0, 28.99], [4.46, 1.86, 28.85], [2.44, 3.67, 28.74], [2.79, 8.02, 28.62], [1.32, 6.08, 28.42], [2.94, 5.23, 27.89], [5.6, 0.71, 27.95], [4.36, 4.26, 27.11], [3.43, 6.72, 26.97], [1.34, 8.6, 26.85], [5.41, 6.51, 26.33]], "largest_force_eV_per_A": 0.223}, "notes_on_the_results": {"warnings": ["YAlO₃'s bare levels, and so the dipole, are those of its partly filled plane, and may be far from a real surface's. So may the line-up, where the crystals hardly bond.", "The joined cell has rearranged, moving an atom of F in GeF₂ by 3.0 Å, and another search could end elsewhere.", "The crystals have begun to react or mix, and the values include that. These atoms have lost at least half of their shortest bonds to their own crystal, and are bonded to the other: 1 F of GeF₂ (from Ge to Y)."]}, "run_times": ["structure search with the learned potential PET-MAD and D3 (150 atoms): 831 s on 16 vCPUs (AMD EPYC).", "r²SCAN+rVV10 potentials and edges of a bulk crystal in our DFT code, 2 runs (12 to 20 atoms): 6 to 11 s each on 16 vCPUs (AMD EPYC).", "HSE06 band edges of a bulk crystal in our DFT code, 2 runs (12 to 20 atoms): 8 to 11 s each on 16 vCPUs (AMD EPYC).", "r²SCAN+rVV10 relaxation of a slab in our DFT code, 6 runs (60 to 150 atoms): 43 to 1,863 s each on 16 vCPUs (AMD EPYC, Intel Xeon).", "r²SCAN+rVV10 single point of a slab in our DFT code, 5 runs (60 to 150 atoms): 31 to 213 s each on 16 vCPUs (AMD EPYC, Intel Xeon)."]}